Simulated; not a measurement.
{"series": "Adsorption of SiH2Cl2 on β-Si₃N₄(0001)", "what_changes": "how the surface is ended", "about": "These values are gathered from the members' own records, and the series may have further members that aren't given here. A pair of members is compared in the methods that have both. The methods disagree on it if two put it in opposite orders, each by more than any stated margin, and it's otherwise too close to tell if one is within that margin. Signs are counted likewise. A percentage is null where the mean size is within the margin. Agreement between methods doesn't show that they're right.", "quantities": [{"quantity": "adsorption energy, in eV", "methods_and_checks": ["Plane-wave PAW DFT, with one adsorbate in a periodic slab's cell. A learned potential proposed the poses, r²SCAN+rVV10 relaxed the best, and the other functionals took its lowest structure, which they relaxed again on metals and left as it was elsewhere, so another form may be lower in them. Each value is for the lowest structure found in which the adsorbate stays whole, counted from the clean slab and the free adsorbate, and is negative for binding. A member that reacted in every start, or in effect in its lowest structure, is missing. Reactions weren't searched for and no barrier was calculated, so a member with no remark on a lower product may be only metastable too. Members can also differ in their cell, as each one's coverage shows, and unlike surfaces in their slab's thickness and in how fully they're ended."], "members": [{"member": "bare β-Si₃N₄(0001)", "note": "0.7 per nm²; Si bonded to the surface's N at 1.74 Å, with 1 Si–Cl bond much stretched; counted from a metastable form of the clean slab; the search also met a lower product of a reaction, at -4.00 eV in r²SCAN+rVV10; its class is unchecked against measurements; its own record has a doubt", "r²SCAN+rVV10": -3.48, "rev-vdW-DF2": -3.19, "RPBE-D3": -2.94, "HSE06-D3": -3.75, "ωB97M-V": -3.57}, {"member": "β-Si₃N₄(0001) with 6.0 Cl and 6.0 NH per nm²", "note": "0.7 per nm²; no bond to the surface; its class is unchecked against measurements", "r²SCAN+rVV10": -0.24, "rev-vdW-DF2": -0.22, "RPBE-D3": -0.23, "HSE06-D3": -0.31, "ωB97M-V": -0.27}, {"member": "β-Si₃N₄(0001) with 6.0 Si–H and 6.0 NH per nm²", "note": "0.7 per nm²; no bond to the surface; its class is unchecked against measurements", "r²SCAN+rVV10": -0.41, "rev-vdW-DF2": -0.37, "RPBE-D3": -0.42, "HSE06-D3": -0.54, "ωB97M-V": -0.49}, {"member": "β-Si₃N₄(0001) with 6.0 NH₂ and 6.0 NH per nm²", "note": "0.7 per nm²; no bond to the surface; its class is unchecked against measurements", "r²SCAN+rVV10": -0.57, "rev-vdW-DF2": -0.46, "RPBE-D3": -0.57, "HSE06-D3": -0.66, "ωB97M-V": -0.65}, {"member": "β-Si₃N₄(0001) with 6.0 OH and 6.0 NH per nm²", "note": "0.7 per nm²; no bond to the surface; counted from a metastable form of the clean slab; its class is unchecked against measurements", "r²SCAN+rVV10": -0.42, "rev-vdW-DF2": -0.32, "RPBE-D3": -0.38, "HSE06-D3": -0.48, "ωB97M-V": -0.48}], "agreement": {"margin": 0.05, "all methods": {"on_each_member's_sign": {"agree": 5, "disagree": 0}, "on_each_pair's_order": {"agree": 9, "disagree": 0, "too_close_to_tell": 1}}, "rev-vdW-DF2 against r²SCAN+rVV10": {"on_each_member's_sign": {"agree": 5, "disagree": 0}, "on_each_pair's_order": {"agree": 9, "disagree": 0, "too_close_to_tell": 1}, "mean_difference": 0.112, "mean_absolute_difference_as_percent_of_the_mean_size": 10.9, "mean_absolute_difference_in_changes_between_members_as_percent_of_their_mean_size": 9.2}, "RPBE-D3 against r²SCAN+rVV10": {"on_each_member's_sign": {"agree": 5, "disagree": 0}, "on_each_pair's_order": {"agree": 9, "disagree": 0, "too_close_to_tell": 1}, "mean_difference": 0.116, "mean_absolute_difference_as_percent_of_the_mean_size": 11.7, "mean_absolute_difference_in_changes_between_members_as_percent_of_their_mean_size": 17.2}, "HSE06-D3 against r²SCAN+rVV10": {"on_each_member's_sign": {"agree": 5, "disagree": 0}, "on_each_pair's_order": {"agree": 9, "disagree": 0, "too_close_to_tell": 1}, "mean_difference": -0.124, "mean_absolute_difference_as_percent_of_the_mean_size": 12.1, "mean_absolute_difference_in_changes_between_members_as_percent_of_their_mean_size": 7.2}, "ωB97M-V against r²SCAN+rVV10": {"on_each_member's_sign": {"agree": 5, "disagree": 0}, "on_each_pair's_order": {"agree": 9, "disagree": 0, "too_close_to_tell": 1}, "mean_difference": -0.068, "mean_absolute_difference_as_percent_of_the_mean_size": 6.6, "mean_absolute_difference_in_changes_between_members_as_percent_of_their_mean_size": 2.1}}}]}